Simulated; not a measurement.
{"material": "Fm-3m RbI(100) on F-43m SiGe(110)", "family": "junctions of semiconductors and insulators", "design": {"substrate": "SiGe", "film": "RbI", "fit": 1}, "method": "One abrupt interface between two stoichiometric slabs in vacuum, at 0 K, with the film strained to the substrate. Indices are on the axes of each space group's standard setting. Each crystal was relaxed beforehand in r²SCAN+rVV10 in VASP. The learned potential PET-MAD ranked its faces and endings, and with D3 chose the arrangement, and but for magnetic metals and some other magnets set the film's thinning and inner displacements and each slab's far face, which DFT holds as they are. r²SCAN+rVV10 in our DFT code (PAW, 480 eV, dipole correction) relaxed up to 6 Å on each side of the interface, and the same atoms of each slab alone, for up to three pairs of endings. The values are those of the pair with the highest work of separation less the cost of its two cuts, which is the potential's less what the bare slabs gain in DFT. Band edges are those of the unstrained bulk crystals in HSE06, plus any spin–orbit shift from r²SCAN in VASP, lined up by the atoms' potentials in each slab's middle, and followed to the interface along any field there.", "check_against_measurements": {"summary": "The valence offsets were compared with published measurements on 103 pairs, whatever face was measured, and the conduction offsets on 40, many of them derived from measured gaps. They were 0.91 and 0.93 eV off (root mean square). Half of the valence offsets were within 0.38 eV, but 19 missed by over 1 eV, and the worst by 3.9 eV. Sorted afterwards, those with a face that is said to be made neutral by a partly filled plane, or with a warning of a field, did no better than predicting no change, and those with a gap of over 6 eV were about 1.2 eV off. The work and the dipole are unchecked. About a fifth of the library was added after this comparison: most of its magnets, ordered alloys and semimetals, every crystal of over 24 atoms, and those with Pr, Nd or a noble gas.", "properties": {"valence offset": {"bar": "missed, with a mean error in a change of 0.92 eV, against a bar of 0.35 and 1.76 for predicting no change", "least_change_taken_as_resolved": "0.95 eV"}, "conduction offset": {"bar": "missed, with a mean error in a change of 0.70 eV, against a bar of 0.35 and 1.42 for predicting no change", "least_change_taken_as_resolved": "0.95 eV"}}}, "known_limit": "Our DFT code often warns that a k-mesh, which is shifted off Γ, lacks the crystal's symmetry. For 107 bulk crystals with that warning, the HSE06 gaps were within 0.1 eV of VASP's. Its effect on the slabs is untested.", "warnings": ["Nothing tests how far the two crystals would react in time, or whether this interface could be grown. Other faces, endings or oxygen contents can give very different values."], "caution": "Some of these results are doubtful; see the notes after them.", "substrate": {"formula": "SiGe", "space_group": "F-43m", "lattice_lengths_A": [5.53, 5.53, 5.53], "face": "(110)", "cells_in_the_ending": 1, "outer_planes_before_relaxing": "SiGe, SiGe at 2.0 Å", "on_the_relaxed_bare_face": "each element's outermost atom lies at a depth of 0.0 Å for Ge and 0.8 Å for Si", "hse06_gap_eV": 1.01, "r2scan_rvv10_gap_without_spin_orbit_coupling_eV": 0.72, "spin_orbit_coupling_included": true, "bare_ionisation_energy_eV": 5.11, "bare_electron_affinity_eV": 4.1}, "film": {"formula": "RbI", "space_group": "Fm-3m", "lattice_lengths_A": [7.315, 7.315, 7.315], "face": "(100)", "cells_in_the_ending": 1, "outer_planes_before_relaxing": "RbI, RbI at 3.7 Å", "on_the_relaxed_bare_face": "each element's outermost atom lies at a depth of 0.0 Å for I and 0.1 Å for Rb", "note": "The lattice lengths are the unstrained crystal's, and the bare levels the strained film's.", "hse06_gap_eV": 4.61, "r2scan_rvv10_gap_without_spin_orbit_coupling_eV": 4.42, "spin_orbit_coupling_included": true, "bare_ionisation_energy_eV": 5.87, "bare_electron_affinity_eV": 1.26}, "fit": "5 cells of RbI(100) on 6 of SiGe(110), with [031] along [001], in 129.8 Å² and 206 atoms; the film is strained by +1.4% and −4.4% in the plane and +0.4% along its normal", "values": {"valence_offset_eV": -1.75, "conduction_offset_eV": 1.85, "work_of_separation_J_per_m2": 0.25, "shortest_distance_across_A": 2.66, "interface_dipole_eV": -0.99, "alignment": "straddling (type I), with the lower conduction edge in SiGe and the higher valence edge in SiGe"}, "standard_errors": {}, "definitions": {"valence_offset_eV": "The film's valence edge less the substrate's.", "conduction_offset_eV": "The film's conduction edge less the substrate's.", "work_of_separation_J_per_m2": "The energy to part the interface into two relaxed slabs, with the film still strained.", "shortest_distance_across_A": "The shortest distance between an atom of the substrate and one of the film.", "interface_dipole_eV": "How far joining raises the film's levels against the substrate's, from where a common vacuum level puts them."}, "search": ["the learned potential PET-MAD, with D3's dispersion, relaxed 32 placings, and has a work of separation of 0.27 J/m² for this one", "SiGe ends, before relaxing and in one cell of its face, in SiGe, SiGe at 2.0 Å", "RbI ends, before relaxing and in one cell of its face, in RbI, RbI at 3.7 Å", "the far face of SiGe, away from the interface, is capped with hydrogen, which the count of atoms includes"], "other_endings": [], "bonding": "shortest distance across 2.66 Å (I–Si, the film's atom first); contacts within 1.17 times their covalent radii and 0.7 Å of both atoms' shortest: I–Si 0.8 per nm² at 2.66 Å, Rb–Ge 3.9 per nm² at 3.60–3.93 Å", "structure": {"cell_A": [[0.0, 11.061, 0.0], [-11.732, 0.0, 0.0], [0.0, 0.0, 56.0]], "symbols": "Ge Si Ge Si Ge Si Ge Si Ge Si Ge Si Ge Si Ge Si Ge Si Ge Si Ge Si Ge Si H H Ge Si Ge Si Ge Si Ge Si Ge Si Ge Si Ge Si Ge Si Ge Si Ge Si Ge Si Ge Si H H Ge Si Ge Si Ge Si Ge Si Ge Si Ge Si Ge Si Ge Si Ge Si Ge Si Ge Si Ge Si H H Ge Si Ge Si Ge Si Ge Si Ge Si Ge Si Ge Si Ge Si Ge Si Ge Si Ge Si Ge Si H H Ge Si Ge Si Ge Si Ge Si Ge Si Ge Si Ge Si Ge Si Ge Si Ge Si Ge Si Ge Si H H Ge Si Ge Si Ge Si Ge Si Ge Si Ge Si Ge Si Ge Si Ge Si Ge Si Ge Si Ge Si H H Rb I Rb I Rb I Rb I Rb I Rb I Rb I Rb I Rb I Rb I Rb I Rb I Rb I Rb I Rb I Rb I Rb I Rb I Rb I Rb I Rb I Rb I Rb I Rb I Rb I", "substrate_atoms": 156, "positions_from_the_learned_potential_A": [[-5.86, 2.75, 8.66], [-3.9, 1.4, 8.64], [-7.81, 0.0, 10.58], [-5.86, 4.15, 10.58], [-5.86, 2.77, 12.53], [-7.82, 1.38, 12.53], [-7.82, 0.0, 14.49], [-5.87, 4.15, 14.49], [-5.87, 2.77, 16.44], [-7.82, 1.38, 16.44], [-7.82, 5.53, 18.4], [-5.87, 4.15, 18.4], [-5.87, 2.77, 20.35], [-7.82, 1.38, 20.35], [-7.82, 0.0, 22.31], [-5.87, 4.15, 22.31], [-5.87, 2.77, 24.26], [-7.82, 1.38, 24.26], [-7.82, 0.02, 26.25], [-5.87, 4.14, 26.25], [-5.86, 2.75, 28.22], [-7.81, 1.34, 28.28], [-7.86, 0.15, 30.42], [-5.85, 4.38, 30.01], [-5.86, 3.64, 7.41], [-3.9, 0.52, 7.44], [-5.86, 8.28, 8.66], [-3.9, 6.93, 8.64], [-7.81, 5.53, 10.58], [-5.86, 9.68, 10.58], [-5.86, 8.3, 12.53], [-7.82, 6.91, 12.53], [-7.82, 5.53, 14.49], [-5.87, 9.68, 14.49], [-5.87, 8.3, 16.44], [-7.82, 6.91, 16.44], [-7.82, 11.06, 18.4], [-5.87, 9.68, 18.4], [-5.87, 8.3, 20.35], [-7.82, 6.91, 20.35], [-7.82, 5.53, 22.31], [-5.87, 9.68, 22.31], [-5.87, 8.3, 24.26], [-7.82, 6.91, 24.26], [-7.83, 5.54, 26.24], [-5.87, 9.69, 26.21], [-5.87, 8.27, 28.15], [-7.85, 6.89, 28.24], [-7.82, 5.76, 30.39], [-5.88, 10.07, 29.69], [-5.86, 9.17, 7.41], [-3.9, 6.05, 7.44], [-1.95, 2.75, 8.66], [-11.72, 1.4, 8.64], [-3.9, 0.0, 10.58], [-1.95, 4.15, 10.58], [-1.95, 2.77, 12.53], [-3.91, 1.38, 12.53], [-3.91, 0.0, 14.49], [-1.96, 4.15, 14.49], [-1.96, 2.77, 16.44], [-3.91, 1.38, 16.44], [-3.91, 5.53, 18.4], [-1.96, 4.15, 18.4], [-1.96, 2.77, 20.35], [-3.91, 1.38, 20.35], [-3.91, 0.0, 22.31], [-1.96, 4.15, 22.31], [-1.96, 2.77, 24.26], [-3.91, 1.38, 24.26], [-3.91, 0.02, 26.24], [-1.96, 4.14, 26.23], [-1.96, 2.76, 28.21], [-3.92, 1.34, 28.28], [-3.92, 0.15, 30.43], [-1.92, 4.59, 29.74], [-1.95, 3.64, 7.41], [-11.72, 0.52, 7.44], [-1.95, 8.28, 8.66], [-11.72, 6.93, 8.64], [-3.9, 5.53, 10.58], [-1.95, 9.68, 10.58], [-1.95, 8.3, 12.53], [-3.91, 6.91, 12.53], [-3.91, 5.53, 14.49], [-1.96, 9.68, 14.49], [-1.96, 8.3, 16.44], [-3.91, 6.91, 16.44], [-3.91, 11.06, 18.4], [-1.96, 9.68, 18.4], [-1.96, 8.3, 20.35], [-3.91, 6.91, 20.35], [-3.91, 5.53, 22.31], [-1.96, 9.68, 22.31], [-1.96, 8.3, 24.26], [-3.91, 6.91, 24.26], [-3.91, 5.53, 26.23], [-1.96, 9.69, 26.21], [-1.95, 8.25, 28.14], [-3.91, 6.88, 28.22], [-3.89, 5.78, 30.37], [-1.98, 10.07, 29.66], [-1.95, 9.17, 7.41], [-11.72, 6.05, 7.44], [-9.77, 2.75, 8.66], [-7.81, 1.4, 8.64], [-11.72, 0.0, 10.58], [-9.77, 4.15, 10.58], [-9.77, 2.77, 12.53], [-11.73, 1.38, 12.53], [0.0, 0.0, 14.49], [-9.78, 4.15, 14.49], [-9.78, 2.77, 16.44], [0.0, 1.38, 16.44], [0.0, 5.53, 18.4], [-9.78, 4.15, 18.4], [-9.78, 2.77, 20.35], [0.0, 1.38, 20.35], [0.0, 0.0, 22.31], [-9.78, 4.15, 22.31], [-9.78, 2.77, 24.26], [0.0, 1.38, 24.26], [-0.0, 0.02, 26.24], [-9.78, 4.14, 26.23], [-9.78, 2.73, 28.19], [-0.01, 1.33, 28.27], [-0.04, 0.18, 30.45], [-9.78, 4.57, 29.7], [-9.77, 3.64, 7.41], [-7.81, 0.52, 7.44], [-9.77, 8.28, 8.66], [-7.81, 6.93, 8.64], [-11.72, 5.53, 10.58], [-9.77, 9.68, 10.58], [-9.77, 8.3, 12.53], [-11.73, 6.91, 12.53], [0.0, 5.53, 14.49], [-9.78, 9.68, 14.49], [-9.78, 8.3, 16.44], [0.0, 6.91, 16.44], [0.0, 11.06, 18.4], [-9.78, 9.68, 18.4], [-9.78, 8.3, 20.35], [0.0, 6.91, 20.35], [0.0, 5.53, 22.31], [-9.78, 9.68, 22.31], [-9.78, 8.3, 24.26], [0.0, 6.91, 24.26], [-0.0, 5.52, 26.22], [-9.78, 9.69, 26.22], [-9.81, 8.27, 28.16], [-0.01, 6.83, 28.25], [-11.7, 5.78, 30.47], [-9.82, 10.06, 29.71], [-9.77, 9.17, 7.41], [-7.81, 6.05, 7.44], [-9.26, 4.29, 48.57], [-5.75, 3.19, 48.59], [-5.73, 3.19, 44.92], [-6.92, 10.93, 44.91], [-9.27, 4.29, 41.25], [-5.75, 3.19, 41.25], [-5.71, 3.17, 37.69], [-9.22, 4.28, 37.53], [-9.5, 4.41, 33.84], [-5.85, 3.14, 32.33], [-4.57, 6.51, 48.57], [-1.05, 5.4, 48.59], [-1.04, 5.41, 44.92], [-2.23, 2.08, 44.91], [-4.57, 6.51, 41.25], [-1.05, 5.4, 41.25], [-1.07, 5.36, 37.62], [-4.63, 6.48, 37.53], [-4.69, 6.55, 33.77], [-1.29, 5.29, 34.11], [-6.92, 10.93, 48.57], [-3.4, 9.82, 48.59], [-3.39, 9.83, 44.92], [-4.58, 6.51, 44.91], [-6.92, 10.93, 41.25], [-3.4, 9.82, 41.25], [-3.38, 9.79, 37.6], [-6.9, 10.96, 37.56], [-6.85, 10.93, 33.86], [-3.37, 9.81, 34.05], [-2.23, 2.08, 48.57], [-10.44, 0.97, 48.59], [-10.43, 0.98, 44.92], [-11.62, 8.72, 44.91], [-2.23, 2.08, 41.25], [-10.44, 0.98, 41.25], [-10.48, 0.96, 37.58], [-2.26, 2.06, 37.52], [-1.98, 1.9, 33.23], [-10.28, 0.96, 34.05], [-11.61, 8.72, 48.57], [-8.09, 7.61, 48.59], [-8.08, 7.62, 44.92], [-9.27, 4.3, 44.91], [-11.61, 8.72, 41.25], [-8.09, 7.61, 41.25], [-8.13, 7.64, 37.59], [-11.63, 8.68, 37.54], [-11.65, 8.63, 33.64], [-8.16, 7.67, 34.03]], "relaxed_positions_A": [[-5.86, 2.75, 8.66], [-3.9, 1.4, 8.64], [-7.81, 0.0, 10.58], [-5.86, 4.15, 10.58], [-5.86, 2.77, 12.53], [-7.82, 1.38, 12.53], [-7.82, 0.0, 14.49], [-5.87, 4.15, 14.49], [-5.87, 2.77, 16.44], [-7.82, 1.38, 16.44], [-7.82, 5.53, 18.4], [-5.87, 4.15, 18.4], [-5.87, 2.77, 20.35], [-7.82, 1.38, 20.35], [-7.82, 0.0, 22.31], [-5.87, 4.15, 22.31], [-5.87, 2.77, 24.26], [-7.82, 1.38, 24.26], [-7.81, 0.03, 26.25], [-5.87, 4.14, 26.24], [-5.86, 2.77, 28.23], [-7.81, 1.37, 28.25], [-7.85, 0.17, 30.37], [-5.83, 4.37, 30.01], [-5.86, 3.64, 7.41], [-3.9, 0.52, 7.44], [-5.86, 8.28, 8.66], [-3.9, 6.93, 8.64], [-7.81, 5.53, 10.58], [-5.86, 9.68, 10.58], [-5.86, 8.3, 12.53], [-7.82, 6.91, 12.53], [-7.82, 5.53, 14.49], [-5.87, 9.68, 14.49], [-5.87, 8.3, 16.44], [-7.82, 6.91, 16.44], [-7.82, 11.06, 18.4], [-5.87, 9.68, 18.4], [-5.87, 8.3, 20.35], [-7.82, 6.91, 20.35], [-7.82, 5.53, 22.31], [-5.87, 9.68, 22.31], [-5.87, 8.3, 24.26], [-7.82, 6.91, 24.26], [-7.82, 5.54, 26.24], [-5.86, 9.69, 26.23], [-5.87, 8.23, 28.18], [-7.86, 6.89, 28.24], [-7.81, 5.74, 30.38], [-5.88, 10.08, 29.64], [-5.86, 9.17, 7.41], [-3.9, 6.05, 7.44], [-1.95, 2.75, 8.66], [-11.72, 1.4, 8.64], [-3.9, 0.0, 10.58], [-1.95, 4.15, 10.58], [-1.95, 2.77, 12.53], [-3.91, 1.38, 12.53], [-3.91, 0.0, 14.49], [-1.96, 4.15, 14.49], [-1.96, 2.77, 16.44], [-3.91, 1.38, 16.44], [-3.91, 5.53, 18.4], [-1.96, 4.15, 18.4], [-1.96, 2.77, 20.35], [-3.91, 1.38, 20.35], [-3.91, 0.0, 22.31], [-1.96, 4.15, 22.31], [-1.96, 2.77, 24.26], [-3.91, 1.38, 24.26], [-3.91, 0.03, 26.24], [-1.96, 4.15, 26.22], [-1.96, 2.76, 28.21], [-3.91, 1.37, 28.24], [-3.92, 0.18, 30.39], [-1.92, 4.61, 29.7], [-1.95, 3.64, 7.41], [-11.72, 0.52, 7.44], [-1.95, 8.28, 8.66], [-11.72, 6.93, 8.64], [-3.9, 5.53, 10.58], [-1.95, 9.68, 10.58], [-1.95, 8.3, 12.53], [-3.91, 6.91, 12.53], [-3.91, 5.53, 14.49], [-1.96, 9.68, 14.49], [-1.96, 8.3, 16.44], [-3.91, 6.91, 16.44], [-3.91, 11.06, 18.4], [-1.96, 9.68, 18.4], [-1.96, 8.3, 20.35], [-3.91, 6.91, 20.35], [-3.91, 5.53, 22.31], [-1.96, 9.68, 22.31], [-1.96, 8.3, 24.26], [-3.91, 6.91, 24.26], [-3.92, 5.53, 26.23], [-1.96, 9.7, 26.21], [-1.96, 8.25, 28.14], [-3.89, 6.87, 28.22], [-3.88, 5.77, 30.39], [-1.98, 10.07, 29.63], [-1.95, 9.17, 7.41], [-11.72, 6.05, 7.44], [-9.77, 2.75, 8.66], [-7.81, 1.4, 8.64], [-11.72, 0.0, 10.58], [-9.77, 4.15, 10.58], [-9.77, 2.77, 12.53], [-11.73, 1.38, 12.53], [0.0, 0.0, 14.49], [-9.78, 4.15, 14.49], [-9.78, 2.77, 16.44], [0.0, 1.38, 16.44], [0.0, 5.53, 18.4], [-9.78, 4.15, 18.4], [-9.78, 2.77, 20.35], [0.0, 1.38, 20.35], [0.0, 0.0, 22.31], [-9.78, 4.15, 22.31], [-9.78, 2.77, 24.26], [0.0, 1.38, 24.26], [-0.0, 0.02, 26.24], [-9.78, 4.15, 26.22], [-9.78, 2.74, 28.21], [-0.01, 1.36, 28.24], [-0.05, 0.2, 30.41], [-9.76, 4.62, 29.64], [-9.77, 3.64, 7.41], [-7.81, 0.52, 7.44], [-9.77, 8.28, 8.66], [-7.81, 6.93, 8.64], [-11.72, 5.53, 10.58], [-9.77, 9.68, 10.58], [-9.77, 8.3, 12.53], [-11.73, 6.91, 12.53], [0.0, 5.53, 14.49], [-9.78, 9.68, 14.49], [-9.78, 8.3, 16.44], [0.0, 6.91, 16.44], [0.0, 11.06, 18.4], [-9.78, 9.68, 18.4], [-9.78, 8.3, 20.35], [0.0, 6.91, 20.35], [0.0, 5.53, 22.31], [-9.78, 9.68, 22.31], [-9.78, 8.3, 24.26], [0.0, 6.91, 24.26], [-0.0, 5.53, 26.23], [-9.78, 9.7, 26.21], [-9.8, 8.27, 28.16], [-0.0, 6.88, 28.21], [-11.7, 5.81, 30.42], [-9.82, 10.07, 29.67], [-9.77, 9.17, 7.41], [-7.81, 6.05, 7.44], [-9.27, 4.28, 48.5], [-5.75, 3.17, 48.52], [-5.74, 3.18, 44.85], [-6.93, 10.92, 44.84], [-9.27, 4.28, 41.17], [-5.75, 3.17, 41.17], [-5.73, 3.18, 37.6], [-9.21, 4.27, 37.43], [-9.48, 4.4, 33.68], [-5.83, 3.19, 32.39], [-4.58, 6.49, 48.5], [-1.06, 5.39, 48.52], [-1.05, 5.39, 44.85], [-2.24, 2.07, 44.84], [-4.58, 6.49, 41.17], [-1.06, 5.39, 41.17], [-1.05, 5.36, 37.55], [-4.61, 6.48, 37.5], [-4.68, 6.51, 33.82], [-1.26, 5.29, 34.02], [-6.92, 10.92, 48.5], [-3.4, 9.81, 48.52], [-3.39, 9.82, 44.85], [-4.58, 6.49, 44.84], [-6.92, 10.92, 41.17], [-3.4, 9.81, 41.17], [-3.38, 9.78, 37.53], [-6.9, 10.95, 37.5], [-6.83, 10.94, 33.84], [-3.37, 9.77, 33.95], [-2.23, 2.07, 48.5], [-10.44, 0.96, 48.52], [-10.43, 0.97, 44.85], [-11.62, 8.71, 44.84], [-2.23, 2.07, 41.17], [-10.44, 0.96, 41.17], [-10.48, 0.96, 37.53], [-2.28, 2.06, 37.4], [-1.99, 1.9, 33.3], [-10.27, 0.95, 33.99], [-11.62, 8.71, 48.5], [-8.1, 7.6, 48.52], [-8.09, 7.61, 44.85], [-9.28, 4.28, 44.84], [-11.62, 8.7, 41.17], [-8.1, 7.6, 41.17], [-8.13, 7.64, 37.54], [-11.62, 8.68, 37.48], [-11.64, 8.63, 33.66], [-8.13, 7.67, 33.96]], "largest_force_eV_per_A": 0.02}, "notes_on_the_results": {"warnings": ["Alone, the slab of SiGe has states deep in its gap, as a face that isn't fully reconstructed does. Its bare levels, the dipole and the work may therefore be far from a real surface's, and so may the line-up where the crystals hardly bond.", "The joined cell has rearranged, moving an atom of I in RbI by 1.4 Å, and another search could end elsewhere."]}, "run_times": ["structure search with the learned potential PET-MAD and D3 (206 atoms): 477 s on 16 vCPUs (AMD EPYC).", "r²SCAN+rVV10 potentials and edges of a bulk crystal in our DFT code, 2 runs (2 atoms): 3 s each on 16 vCPUs (AMD EPYC).", "HSE06 band edges of a bulk crystal in our DFT code, 2 runs (2 atoms): 4 to 5 s each on 16 vCPUs (AMD EPYC).", "r²SCAN+rVV10 relaxation of a slab in our DFT code, 3 runs (50 to 206 atoms): 29 to 1,126 s each on 16 vCPUs (Intel Xeon).", "r²SCAN+rVV10 single point of a slab in our DFT code, 3 runs (50 to 206 atoms): 36 to 165 s each on 16 vCPUs (Intel Xeon)."]}